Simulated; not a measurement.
{"series": "Selective deposition: Mo(MeCp)(CO)₂(NO) [dicarbonyl(methylcyclopentadienyl)(nitrosyl)molybdenum] on a layer of each inhibitor on bare W(110)", "what_changes": "the inhibitor", "about": "These values are gathered from the members' own records, and the series may have further members that aren't given here. A pair of members is compared in the methods that have both. The methods disagree on it if two put it in opposite orders, each by more than any stated margin, and it's otherwise too close to tell if one is within that margin. Signs are counted likewise. A percentage is null where the mean size is within the margin. Agreement between methods doesn't show that they're right.", "quantities": [{"quantity": "the whole precursor's adsorption energy on the full layer, in eV", "methods_and_checks": ["Plane-wave PAW DFT on slabs in the DFT code. Learned potentials proposed the structures, r²SCAN+rVV10 converged them, and any other method is a single point on those. Energies have no zero-point terms. Each member has the fastest of its searched reactions, by transition-state theory at 250 °C and 10 Pa, so the sort can change along the series. A product can fall back until its by-product leaves, or until a further step uses it up, which is assumed to take a second. An H atom that splits off an arriving molecule on a metal is assumed not to return. The layer is one packing in a small periodic cell, on an ideal slab, and a missing molecule repeats in every cell. A real layer has a range of gaps, and boundaries and dirt, and can spread aside to make room. A co-reactant can also change it, as by hydrolysing a silane's remaining ligands. So these numbers don't say whether a real film grows. No barrier in a layer has been checked against a measurement. Forty cases on layers were searched again, from another seed and with twice the effort. In r²SCAN+rVV10, 76 bound states moved by 0.06 eV on average (5% of the binding), and three were lower by 0.2 to 0.9 eV. 126 reactions' tops moved by 0.15 eV (13% of their mean distance from the gas's level): 12 were lower by 0.2 to 1.3 eV, and 14 higher by 0.2 to 1.0. So the fastest rate at 250 °C moved over a hundredfold on 17 of 75 faces. Both searches share their potentials and their rules for sites, and can miss the same path. These are calculated steps on ideal slabs, and no forecast of whether or where a film grows, even where the methods agree. A rule that we built on such steps called 22 of 50 published cases of selective deposition rightly (44%), where always saying “no selectivity” gets 25."], "members": [{"member": "AcOH [acetic acid]", "r²SCAN+rVV10": -0.53, "rev-vdW-DF2": -0.43, "optB88-vdW": -0.65}, {"member": "Hacac [acetylacetone (enol)]", "r²SCAN+rVV10": -0.62, "rev-vdW-DF2": -0.5, "optB88-vdW": -0.7}, {"member": "SiMe₂(NMe₂)₂ [bis(dimethylamino)dimethylsilane]", "r²SCAN+rVV10": -0.67, "rev-vdW-DF2": -0.22, "optB88-vdW": -0.51}, {"member": "SiMe₃(NMe₂) [(dimethylamino)trimethylsilane]", "r²SCAN+rVV10": -0.58, "rev-vdW-DF2": -0.52, "optB88-vdW": -0.77}, {"member": "aniline", "r²SCAN+rVV10": -0.89, "rev-vdW-DF2": -0.75, "optB88-vdW": -0.98}]}, {"quantity": "the energy of the fastest reaction's top on the full layer, from the reactants, in eV", "methods_and_checks": ["Plane-wave PAW DFT on slabs in the DFT code. Learned potentials proposed the structures, r²SCAN+rVV10 converged them, and any other method is a single point on those. Energies have no zero-point terms. Each member has the fastest of its searched reactions, by transition-state theory at 250 °C and 10 Pa, so the sort can change along the series. A product can fall back until its by-product leaves, or until a further step uses it up, which is assumed to take a second. An H atom that splits off an arriving molecule on a metal is assumed not to return. The layer is one packing in a small periodic cell, on an ideal slab, and a missing molecule repeats in every cell. A real layer has a range of gaps, and boundaries and dirt, and can spread aside to make room. A co-reactant can also change it, as by hydrolysing a silane's remaining ligands. So these numbers don't say whether a real film grows. No barrier in a layer has been checked against a measurement. Forty cases on layers were searched again, from another seed and with twice the effort. In r²SCAN+rVV10, 76 bound states moved by 0.06 eV on average (5% of the binding), and three were lower by 0.2 to 0.9 eV. 126 reactions' tops moved by 0.15 eV (13% of their mean distance from the gas's level): 12 were lower by 0.2 to 1.3 eV, and 14 higher by 0.2 to 1.0. So the fastest rate at 250 °C moved over a hundredfold on 17 of 75 faces. Both searches share their potentials and their rules for sites, and can miss the same path. These are calculated steps on ideal slabs, and no forecast of whether or where a film grows, even where the methods agree. A rule that we built on such steps called 22 of 50 published cases of selective deposition rightly (44%), where always saying “no selectivity” gets 25."], "members": [{"member": "AcOH [acetic acid]", "note": "[C₂H₃O₂]* + Mo(MeCp)(CO)₂(NO) → [C₂H₃O₂]Mo(MeCp)(CO)(NO)* + CO, where the inhibitor's group is in square brackets.", "r²SCAN+rVV10": 1.23, "rev-vdW-DF2": 1.38, "optB88-vdW": 1.07}, {"member": "Hacac [acetylacetone (enol)]", "note": "Mo(MeCp)(CO)₂(NO) → O* + C₈H₇MoNO₂*. Its top is a constrained structure, and no saddle.", "r²SCAN+rVV10": 0.23, "rev-vdW-DF2": 0.48, "optB88-vdW": 0.3}, {"member": "SiMe₂(NMe₂)₂ [bis(dimethylamino)dimethylsilane]", "note": "Mo(MeCp)(CO)₂(NO) → O* + C₈H₇MoNO₂*. Somewhere on its path inhibitors have moved across the face, with no barrier calculated for that.", "r²SCAN+rVV10": -0.74, "rev-vdW-DF2": -0.32, "optB88-vdW": -0.63}, {"member": "SiMe₃(NMe₂) [(dimethylamino)trimethylsilane]", "note": "Mo(MeCp)(CO)₂(NO) → O* + C₈H₇MoNO₂*. Its top is a constrained structure, and no saddle. Somewhere on its path inhibitors have moved across the face, with no barrier calculated for that.", "r²SCAN+rVV10": -0.14, "rev-vdW-DF2": 0.15, "optB88-vdW": -0.07}, {"member": "aniline", "note": "Mo(MeCp)(CO)₂(NO) → O* + C₈H₇MoNO₂*. Its top is a constrained structure, and no saddle. Its product has no bond to the surface, and may desorb.", "r²SCAN+rVV10": -1.0, "rev-vdW-DF2": -0.68, "optB88-vdW": -0.96}]}, {"quantity": "the whole precursor's adsorption energy on the layer with one molecule missing, in eV", "methods_and_checks": ["Plane-wave PAW DFT on slabs in the DFT code. Learned potentials proposed the structures, r²SCAN+rVV10 converged them, and any other method is a single point on those. Energies have no zero-point terms. Each member has the fastest of its searched reactions, by transition-state theory at 250 °C and 10 Pa, so the sort can change along the series. A product can fall back until its by-product leaves, or until a further step uses it up, which is assumed to take a second. An H atom that splits off an arriving molecule on a metal is assumed not to return. The layer is one packing in a small periodic cell, on an ideal slab, and a missing molecule repeats in every cell. A real layer has a range of gaps, and boundaries and dirt, and can spread aside to make room. A co-reactant can also change it, as by hydrolysing a silane's remaining ligands. So these numbers don't say whether a real film grows. No barrier in a layer has been checked against a measurement. Forty cases on layers were searched again, from another seed and with twice the effort. In r²SCAN+rVV10, 76 bound states moved by 0.06 eV on average (5% of the binding), and three were lower by 0.2 to 0.9 eV. 126 reactions' tops moved by 0.15 eV (13% of their mean distance from the gas's level): 12 were lower by 0.2 to 1.3 eV, and 14 higher by 0.2 to 1.0. So the fastest rate at 250 °C moved over a hundredfold on 17 of 75 faces. Both searches share their potentials and their rules for sites, and can miss the same path. These are calculated steps on ideal slabs, and no forecast of whether or where a film grows, even where the methods agree. A rule that we built on such steps called 22 of 50 published cases of selective deposition rightly (44%), where always saying “no selectivity” gets 25."], "members": [{"member": "AcOH [acetic acid]", "r²SCAN+rVV10": -0.49, "rev-vdW-DF2": -0.42, "optB88-vdW": -0.62}, {"member": "Hacac [acetylacetone (enol)]", "r²SCAN+rVV10": -6.54, "rev-vdW-DF2": -5.83, "optB88-vdW": -5.69}, {"member": "SiMe₂(NMe₂)₂ [bis(dimethylamino)dimethylsilane]", "r²SCAN+rVV10": -4.86, "rev-vdW-DF2": -4.19, "optB88-vdW": -4.15}, {"member": "SiMe₃(NMe₂) [(dimethylamino)trimethylsilane]", "r²SCAN+rVV10": -6.23, "rev-vdW-DF2": -5.53, "optB88-vdW": -5.54}, {"member": "aniline", "r²SCAN+rVV10": -1.2, "rev-vdW-DF2": -0.91, "optB88-vdW": -1.17}]}, {"quantity": "the energy of the fastest reaction's top on the layer with one molecule missing, from the reactants, in eV", "methods_and_checks": ["Plane-wave PAW DFT on slabs in the DFT code. Learned potentials proposed the structures, r²SCAN+rVV10 converged them, and any other method is a single point on those. Energies have no zero-point terms. Each member has the fastest of its searched reactions, by transition-state theory at 250 °C and 10 Pa, so the sort can change along the series. A product can fall back until its by-product leaves, or until a further step uses it up, which is assumed to take a second. An H atom that splits off an arriving molecule on a metal is assumed not to return. The layer is one packing in a small periodic cell, on an ideal slab, and a missing molecule repeats in every cell. A real layer has a range of gaps, and boundaries and dirt, and can spread aside to make room. A co-reactant can also change it, as by hydrolysing a silane's remaining ligands. So these numbers don't say whether a real film grows. No barrier in a layer has been checked against a measurement. Forty cases on layers were searched again, from another seed and with twice the effort. In r²SCAN+rVV10, 76 bound states moved by 0.06 eV on average (5% of the binding), and three were lower by 0.2 to 0.9 eV. 126 reactions' tops moved by 0.15 eV (13% of their mean distance from the gas's level): 12 were lower by 0.2 to 1.3 eV, and 14 higher by 0.2 to 1.0. So the fastest rate at 250 °C moved over a hundredfold on 17 of 75 faces. Both searches share their potentials and their rules for sites, and can miss the same path. These are calculated steps on ideal slabs, and no forecast of whether or where a film grows, even where the methods agree. A rule that we built on such steps called 22 of 50 published cases of selective deposition rightly (44%), where always saying “no selectivity” gets 25."], "members": [{"member": "AcOH [acetic acid]", "note": "Mo(MeCp)(CO)₂(NO) → O* + C₈H₇MoNO₂*. Its product has no bond to the surface, and may desorb.", "r²SCAN+rVV10": 1.11, "rev-vdW-DF2": 1.43, "optB88-vdW": 1.05}, {"member": "Hacac [acetylacetone (enol)]", "note": "Mo(MeCp)(CO)₂(NO) → its products* (N–O parted). It's taken to have no barrier, which DFT didn't test."}, {"member": "SiMe₂(NMe₂)₂ [bis(dimethylamino)dimethylsilane]", "note": "Mo(MeCp)(CO)₂(NO) → O* + C₈H₇MoNO₂*. It's taken to have no barrier, which DFT didn't test."}, {"member": "SiMe₃(NMe₂) [(dimethylamino)trimethylsilane]", "note": "Mo(MeCp)(CO)₂(NO) → O* + C₈H₇MoNO₂*. It's taken to have no barrier, which DFT didn't test."}, {"member": "aniline", "note": "Mo(MeCp)(CO)₂(NO) → O* + C₈H₇MoNO₂*. It's taken to have no barrier, which DFT didn't test."}]}]}